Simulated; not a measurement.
{"material": "Fd-3m Bi₂Sn₂O₇(110) on Fm-3m PbS(110)", "family": "junctions of semiconductors and insulators", "design": {"substrate": "PbS", "film": "Bi2Sn2O7", "fit": 1}, "method": "One abrupt interface between two stoichiometric slabs in vacuum, at 0 K, with the film strained to the substrate. Indices are on the axes of each space group's standard setting. Each crystal was relaxed beforehand in r²SCAN+rVV10 in VASP. The learned potential PET-MAD ranked its faces and endings, and with D3 chose the arrangement, and but for magnetic metals and some other magnets set the film's thinning and inner displacements and each slab's far face, which DFT holds as they are. r²SCAN+rVV10 in our DFT code (PAW, 480 eV, dipole correction) relaxed up to 6 Å on each side of the interface, and the same atoms of each slab alone, for up to three pairs of endings. The values are those of the pair with the highest work of separation less the cost of its two cuts, which is the potential's less what the bare slabs gain in DFT. Band edges are those of the unstrained bulk crystals in HSE06, plus any spin–orbit shift, lined up by the atoms' potentials in each slab's middle, and followed to the interface along any field there. The spin–orbit shifts of PbS and Bi₂Sn₂O₇ are HSE06's own, on that build. They're how far the whole zone's edges move, against the mean potential, when the coupling is turned on.", "check_against_measurements": {"summary": "The valence offsets were compared with published measurements on 103 pairs, whatever face was measured, and the conduction offsets on 40, many of them derived from measured gaps. They were 0.91 and 0.93 eV off (root mean square). Half of the valence offsets were within 0.38 eV, but 19 missed by over 1 eV, and the worst by 3.9 eV. Sorted afterwards, those with a face that is said to be made neutral by a partly filled plane, or with a warning of a field, did no better than predicting no change, and those with a gap of over 6 eV were about 1.2 eV off. The work and the dipole are unchecked. About a fifth of the library was added after this comparison: most of its magnets, ordered alloys and semimetals, every crystal of over 24 atoms, and those with Pr, Nd or a noble gas.", "properties": {"valence offset": {"bar": "missed, with a mean error in a change of 0.92 eV, against a bar of 0.35 and 1.76 for predicting no change", "least_change_taken_as_resolved": "0.95 eV"}, "conduction offset": {"bar": "missed, with a mean error in a change of 0.70 eV, against a bar of 0.35 and 1.42 for predicting no change", "least_change_taken_as_resolved": "0.95 eV"}}}, "known_limit": "Our DFT code often warns that a k-mesh, which is shifted off Γ, lacks the crystal's symmetry. For 107 bulk crystals with that warning, the HSE06 gaps were within 0.1 eV of VASP's. Its effect on the slabs is untested.", "warnings": ["Nothing tests how far the two crystals would react in time, or whether this interface could be grown. Other faces, endings or oxygen contents can give very different values."], "caution": "Some of these results are doubtful; see the notes after them.", "substrate": {"formula": "PbS", "space_group": "Fm-3m", "lattice_lengths_A": [5.944, 5.944, 5.944], "face": "(110)", "cells_in_the_ending": 1, "outer_planes_before_relaxing": "PbS, PbS at 2.1 Å", "on_the_relaxed_bare_face": "each element's outermost atom lies at a depth of 0.0 Å for Pb and 0.1 Å for S", "hse06_gap_eV": 0.3, "r2scan_rvv10_gap_without_spin_orbit_coupling_eV": 0.59, "spin_orbit_coupling_included": true, "bare_ionisation_energy_eV": 4.57, "bare_electron_affinity_eV": 4.26}, "film": {"formula": "Bi2Sn2O7", "space_group": "Fd-3m", "lattice_lengths_A": [10.61, 10.61, 10.61], "face": "(110)", "cells_in_the_ending": 1, "outer_planes_before_relaxing": "O₂, BiSn at 0.3 Å, O₂ at 0.7 Å, Bi₂Sn₂O₆ at 2.2 Å (the cut goes through a plane of O₄, and leaves it partly filled, with O₂)", "on_the_relaxed_bare_face": "each element's outermost atom lies at a depth of 0.0 Å for O, 0.2 Å for Bi and 0.5 Å for Sn", "note": "The lattice lengths are the unstrained crystal's, and the bare levels the strained film's.", "hse06_gap_eV": 3.37, "r2scan_rvv10_gap_without_spin_orbit_coupling_eV": 3.09, "spin_orbit_coupling_included": true, "bare_ionisation_energy_eV": 6.72, "bare_electron_affinity_eV": 3.35}, "fit": "1 cell of Bi₂Sn₂O₇(110) on 3 of PbS(110), with [1-10] along [1-1-2], in 75.0 Å² and 176 atoms; the film is strained by −3.0% and −3.0% in the plane and +3.8% along its normal", "values": {"valence_offset_eV": -3.09, "conduction_offset_eV": -0.02, "work_of_separation_J_per_m2": 0.35, "shortest_distance_across_A": 2.39, "interface_dipole_eV": -0.94, "alignment": "between types I and II, as the two conduction edges are nearly level"}, "standard_errors": {}, "definitions": {"valence_offset_eV": "The film's valence edge less the substrate's.", "conduction_offset_eV": "The film's conduction edge less the substrate's.", "work_of_separation_J_per_m2": "The energy to part the interface into two relaxed slabs, with the film still strained.", "shortest_distance_across_A": "The shortest distance between an atom of the substrate and one of the film.", "interface_dipole_eV": "How far joining raises the film's levels against the substrate's, from where a common vacuum level puts them."}, "search": ["the learned potential PET-MAD, with D3's dispersion, relaxed 32 placings, and has a work of separation of 0.58 J/m² for this one", "PbS ends, before relaxing and in one cell of its face, in PbS, PbS at 2.1 Å", "Bi₂Sn₂O₇ ends, before relaxing and in one cell of its face, in O₂, BiSn at 0.3 Å, O₂ at 0.7 Å, Bi₂Sn₂O₆ at 2.2 Å (the cut goes through a plane of O₄, and leaves it partly filled, with O₂)"], "other_endings": [], "bonding": "shortest distance across 2.39 Å (O–Pb, the film's atom first); contacts within 1.17 times their covalent radii and 0.7 Å of both atoms' shortest: O–Pb 2.7 per nm² at 2.39–2.46 Å, Bi–S 1.3 per nm² at 2.77 Å", "structure": {"cell_A": [[4.203, 5.944, 0.0], [-8.407, 5.944, 0.0], [0.0, 0.0, 57.6]], "symbols": "Pb S Pb S Pb S Pb S Pb S Pb S Pb S Pb S Pb S Pb S Pb S Pb S Pb S Pb S Pb S Pb S Pb S Pb S Pb S Pb S Pb S Pb S Pb S Pb S Pb S Pb S Pb S Pb S Pb S Pb S Pb S Pb S Pb S O O Bi Sn O O Bi Bi Sn Sn O O O O O O O O O O Bi Bi Sn Sn O O O O Bi Bi Sn Sn O O O O O O O O O O Bi Bi Sn Sn O O O O Bi Bi Sn Sn O O O O O O O O O O Bi Bi Sn Sn O O O O Bi Bi Sn Sn O O O O O O O O O O Bi Bi Sn Sn O O O O Bi Bi Sn Sn O O O O O O O O Bi Sn O O", "substrate_atoms": 66, "positions_from_the_learned_potential_A": [[-4.2, 6.17, 6.93], [-4.21, 8.83, 7.0], [-2.1, 8.96, 8.84], [-2.1, 5.98, 8.78], [-4.2, 6.03, 11.15], [-4.2, 8.81, 11.17], [-2.1, 8.92, 13.17], [-2.1, 5.94, 13.17], [-4.2, 5.94, 15.27], [-4.2, 8.92, 15.27], [-2.1, 8.92, 17.37], [-2.1, 5.94, 17.37], [-4.2, 5.94, 19.47], [-4.2, 8.92, 19.47], [-2.1, 8.92, 21.58], [-2.1, 5.94, 21.58], [-4.23, 5.93, 23.67], [-4.22, 8.93, 23.54], [-2.14, 8.91, 25.9], [-2.0, 5.92, 25.78], [-4.36, 5.72, 27.79], [-4.16, 9.04, 27.84], [0.0, 0.22, 6.93], [-0.0, 2.88, 7.0], [2.1, 3.02, 8.84], [-6.3, 5.98, 8.78], [-0.0, 0.08, 11.15], [0.0, 2.87, 11.17], [2.1, 2.97, 13.17], [-6.3, 5.94, 13.17], [0.0, 0.0, 15.27], [-0.0, 2.97, 15.27], [-6.3, 8.92, 17.37], [-6.3, 5.94, 17.37], [0.0, 0.0, 19.47], [-0.0, 2.97, 19.47], [2.1, 2.97, 21.58], [-6.3, 5.94, 21.58], [4.17, 5.93, 23.69], [0.01, 2.95, 23.58], [2.1, 2.98, 25.97], [-6.27, 5.93, 25.84], [-4.12, 11.82, 28.23], [-0.02, 3.07, 27.75], [0.0, 6.17, 6.93], [-0.0, 8.83, 7.0], [-2.1, 3.02, 8.84], [2.1, 5.98, 8.78], [-0.0, 6.03, 11.15], [0.0, 8.81, 11.17], [-2.1, 2.97, 13.17], [2.1, 5.94, 13.17], [-0.0, 5.94, 15.27], [-4.2, 2.97, 15.27], [-2.1, 2.97, 17.37], [2.1, 5.94, 17.37], [-0.0, 5.94, 19.47], [-4.2, 2.97, 19.47], [-2.1, 2.97, 21.58], [2.1, 5.94, 21.58], [-0.0, 5.92, 23.7], [-4.21, 3.0, 23.55], [-2.12, 2.94, 25.91], [1.97, 5.93, 25.82], [-0.03, 5.81, 27.7], [-0.07, 8.96, 27.72], [-4.0, 10.96, 50.67], [-6.16, 7.26, 50.46], [-4.03, 7.8, 50.34], [-6.3, 5.3, 50.08], [-4.27, 5.58, 49.88], [-1.79, 9.25, 49.91], [0.98, 2.49, 48.2], [3.39, 5.18, 48.84], [-3.16, 5.09, 48.27], [-1.05, 8.27, 48.32], [-4.58, 8.84, 48.62], [-0.81, 1.44, 48.34], [-3.41, 3.12, 48.37], [-2.3, 6.81, 48.86], [-7.11, 5.51, 48.23], [0.32, 4.52, 48.34], [-4.45, 5.6, 46.78], [-2.03, 4.77, 46.63], [-0.24, 7.16, 46.76], [-1.96, 9.08, 46.7], [-2.06, 1.95, 46.41], [-4.43, 8.3, 46.27], [-6.4, 5.16, 46.33], [-0.04, 5.14, 46.44], [-4.08, 10.54, 45.93], [1.84, 5.66, 45.97], [0.17, 3.16, 46.03], [-6.53, 7.11, 45.96], [-1.12, 8.13, 44.68], [-3.19, 5.14, 44.71], [3.08, 5.14, 44.42], [0.98, 2.18, 44.42], [-3.15, 2.87, 44.6], [-3.27, 7.41, 44.6], [-5.66, 9.1, 44.49], [-0.77, 1.18, 44.49], [-0.73, 5.6, 44.44], [-5.72, 4.66, 44.44], [1.87, 5.58, 42.81], [-4.11, 10.66, 42.82], [-6.59, 7.12, 42.82], [0.16, 3.17, 42.8], [-4.13, 7.97, 42.4], [-2.32, 2.29, 42.41], [-0.09, 5.17, 42.5], [-6.35, 5.13, 42.5], [-1.98, 4.63, 42.08], [-4.47, 5.67, 42.09], [-2.01, 9.11, 42.09], [-0.22, 7.13, 42.07], [0.98, 2.19, 40.79], [3.11, 5.14, 40.82], [-3.23, 5.14, 40.53], [-1.12, 8.12, 40.53], [-5.25, 8.81, 40.71], [-1.17, 1.47, 40.71], [-3.56, 3.16, 40.6], [-2.87, 7.13, 40.59], [-7.03, 5.6, 40.55], [0.58, 4.66, 40.55], [-4.43, 5.58, 38.91], [-2.0, 4.71, 38.93], [-0.29, 7.12, 38.93], [-1.94, 9.11, 38.91], [-2.03, 2.03, 38.51], [-4.42, 8.24, 38.52], [-6.39, 5.17, 38.61], [-0.05, 5.13, 38.61], [-4.08, 10.57, 38.19], [1.84, 5.67, 38.2], [0.09, 3.17, 38.2], [-6.52, 7.13, 38.18], [-1.12, 8.23, 36.95], [-3.05, 5.14, 36.87], [3.07, 5.17, 36.65], [0.95, 2.16, 36.68], [-3.16, 2.92, 36.77], [-3.36, 7.56, 36.62], [-5.7, 9.12, 36.64], [-0.8, 1.2, 36.68], [-0.75, 5.53, 36.63], [-5.74, 4.58, 36.65], [1.8, 5.71, 35.15], [-4.11, 10.59, 35.09], [-6.6, 7.09, 35.12], [0.18, 3.14, 35.04], [-4.37, 8.23, 34.81], [-2.27, 2.02, 34.6], [-0.08, 5.14, 34.66], [-6.36, 5.11, 34.77], [-2.03, 4.7, 34.38], [-4.48, 5.76, 34.33], [-2.09, 9.04, 34.29], [-0.15, 7.1, 34.16], [0.93, 2.42, 33.07], [3.33, 5.12, 32.55], [-3.27, 5.13, 32.89], [-1.09, 8.21, 32.79], [-4.72, 8.71, 32.3], [-0.95, 1.42, 32.92], [-3.52, 3.17, 32.64], [-2.28, 6.72, 32.11], [-7.06, 5.49, 32.82], [0.53, 4.49, 32.8], [-4.5, 5.69, 31.36], [-1.91, 9.08, 31.12], [-3.76, 7.81, 30.7], [-6.39, 5.12, 30.94], [-4.2, 11.12, 30.58], [-6.21, 5.97, 29.17]], "relaxed_positions_A": [[-4.2, 6.17, 6.93], [-4.21, 8.83, 7.0], [-2.1, 8.96, 8.84], [-2.1, 5.98, 8.78], [-4.2, 6.03, 11.15], [-4.2, 8.81, 11.17], [-2.1, 8.92, 13.17], [-2.1, 5.94, 13.17], [-4.2, 5.94, 15.27], [-4.2, 8.92, 15.27], [-2.1, 8.92, 17.37], [-2.1, 5.94, 17.37], [-4.2, 5.94, 19.47], [-4.2, 8.92, 19.47], [-2.1, 8.92, 21.58], [-2.1, 5.94, 21.58], [-4.2, 5.91, 23.62], [-4.21, 8.98, 23.59], [-2.08, 8.86, 25.91], [-1.99, 5.93, 25.82], [-4.26, 5.69, 27.77], [-4.11, 9.06, 27.99], [0.0, 0.22, 6.93], [-0.0, 2.88, 7.0], [2.1, 3.02, 8.84], [-6.3, 5.98, 8.78], [-0.0, 0.08, 11.15], [0.0, 2.87, 11.17], [2.1, 2.97, 13.17], [-6.3, 5.94, 13.17], [0.0, 0.0, 15.27], [0.0, 2.97, 15.27], [-6.3, 8.92, 17.37], [-6.3, 5.94, 17.37], [0.0, 0.0, 19.47], [0.0, 2.97, 19.47], [2.1, 2.97, 21.58], [-6.3, 5.94, 21.58], [4.18, 5.88, 23.62], [0.05, 2.99, 23.66], [2.11, 2.97, 25.95], [-6.22, 5.94, 25.9], [-4.02, 11.98, 28.04], [0.02, 3.05, 27.8], [0.0, 6.17, 6.93], [-0.0, 8.83, 7.0], [-2.1, 3.02, 8.84], [2.1, 5.98, 8.78], [-0.0, 6.03, 11.15], [0.0, 8.81, 11.17], [-2.1, 2.97, 13.17], [2.1, 5.94, 13.17], [0.0, 5.94, 15.27], [-4.2, 2.97, 15.27], [-2.1, 2.97, 17.37], [2.1, 5.94, 17.37], [0.0, 5.94, 19.47], [-4.2, 2.97, 19.47], [-2.1, 2.97, 21.58], [2.1, 5.94, 21.58], [0.01, 5.89, 23.67], [-4.22, 3.04, 23.63], [-2.1, 2.91, 25.9], [2.0, 5.93, 25.86], [-0.0, 5.81, 27.73], [-0.04, 8.95, 27.8], [-4.03, 10.94, 50.57], [-6.2, 7.25, 50.36], [-4.06, 7.79, 50.24], [-6.33, 5.28, 49.98], [-4.3, 5.57, 49.78], [-1.82, 9.23, 49.8], [0.95, 2.47, 48.1], [3.36, 5.17, 48.74], [-3.2, 5.07, 48.17], [-1.08, 8.26, 48.22], [-4.62, 8.82, 48.52], [-0.85, 1.43, 48.24], [-3.45, 3.1, 48.27], [-2.34, 6.8, 48.76], [-7.14, 5.49, 48.12], [0.29, 4.51, 48.24], [-4.48, 5.59, 46.68], [-2.06, 4.76, 46.53], [-0.28, 7.14, 46.66], [-1.99, 9.07, 46.59], [-2.1, 1.93, 46.31], [-4.47, 8.29, 46.17], [-6.43, 5.14, 46.23], [-0.08, 5.13, 46.33], [-4.11, 10.53, 45.82], [1.8, 5.65, 45.87], [0.14, 3.14, 45.93], [-6.56, 7.1, 45.86], [-1.15, 8.12, 44.58], [-3.22, 5.13, 44.61], [3.04, 5.13, 44.32], [0.95, 2.17, 44.32], [-3.18, 2.85, 44.5], [-3.31, 7.4, 44.5], [-5.7, 9.09, 44.39], [-0.8, 1.17, 44.38], [-0.76, 5.59, 44.34], [-5.76, 4.65, 44.34], [1.84, 5.57, 42.7], [-4.14, 10.64, 42.72], [-6.63, 7.11, 42.72], [0.13, 3.15, 42.7], [-4.16, 7.96, 42.3], [-2.35, 2.28, 42.31], [-0.12, 5.15, 42.4], [-6.39, 5.12, 42.4], [-2.01, 4.61, 41.97], [-4.5, 5.66, 41.98], [-2.05, 9.1, 41.99], [-0.25, 7.11, 41.97], [0.95, 2.18, 40.69], [3.08, 5.13, 40.72], [-3.26, 5.13, 40.42], [-1.16, 8.11, 40.42], [-5.28, 8.8, 40.6], [-1.21, 1.45, 40.61], [-3.59, 3.15, 40.49], [-2.91, 7.11, 40.49], [-7.07, 5.59, 40.44], [0.55, 4.65, 40.44], [-4.47, 5.57, 38.81], [-2.04, 4.7, 38.83], [-0.32, 7.11, 38.83], [-1.98, 9.1, 38.81], [-2.06, 2.01, 38.41], [-4.46, 8.22, 38.41], [-6.43, 5.15, 38.5], [-0.08, 5.12, 38.51], [-4.11, 10.56, 38.08], [1.8, 5.66, 38.09], [0.05, 3.16, 38.1], [-6.56, 7.11, 38.08], [-1.16, 8.24, 36.8], [-3.06, 5.13, 36.67], [3.03, 5.16, 36.54], [0.93, 2.15, 36.56], [-3.19, 2.92, 36.7], [-3.39, 7.57, 36.54], [-5.73, 9.11, 36.58], [-0.82, 1.18, 36.62], [-0.79, 5.52, 36.54], [-5.77, 4.55, 36.56], [1.76, 5.69, 35.05], [-4.13, 10.55, 35.03], [-6.61, 7.07, 35.04], [0.19, 3.14, 34.94], [-4.4, 8.22, 34.68], [-2.34, 2.02, 34.44], [-0.12, 5.12, 34.56], [-6.4, 5.1, 34.65], [-2.09, 4.67, 34.36], [-4.49, 5.72, 34.29], [-2.11, 9.02, 34.22], [-0.21, 7.09, 34.1], [0.84, 2.44, 32.9], [3.32, 5.09, 32.37], [-3.29, 5.11, 32.8], [-1.16, 8.17, 32.67], [-4.8, 8.76, 32.22], [-1.03, 1.47, 32.78], [-3.57, 3.13, 32.64], [-2.25, 6.64, 32.05], [-7.11, 5.47, 32.74], [0.39, 4.49, 32.69], [-4.53, 5.59, 31.33], [-2.0, 9.07, 31.05], [-3.88, 7.85, 30.47], [-6.4, 5.11, 30.82], [-4.22, 11.13, 30.48], [-6.16, 6.22, 29.24]], "largest_force_eV_per_A": 0.026}, "notes_on_the_results": {"warnings": ["Spin–orbit coupling may close or invert PbS's gap, so its edges may be out by a few tenths of an eV.", "The slab of Bi₂Sn₂O₇ carries a field, by which its levels are put 0.32 eV higher at the interface than in its middle. The values are less sure for that.", "Bi₂Sn₂O₇'s bare levels, and so the dipole, are those of its partly filled plane, and may be far from a real surface's. So may the line-up, where the crystals hardly bond.", "The joined cell has rearranged, moving an atom of O in Bi₂Sn₂O₇ by 1.4 Å, and another search could end elsewhere.", "In the joined cell, through much of the slab of Bi₂Sn₂O₇, some distances between neighbours have changed by about 0.3 Å beyond any strain, so it may no longer have the structure that is named.", "The comparison with measurements had no search of the whole zone, and took every spin–orbit shift from r²SCAN, so it doesn't test how the edges of PbS and Bi₂Sn₂O₇ are found here."]}, "run_times": ["structure search with the learned potential PET-MAD and D3 (176 atoms): 1,035 s on 16 vCPUs (AMD EPYC).", "r²SCAN+rVV10 potentials and edges of a bulk crystal in our DFT code, 2 runs (2 to 22 atoms): 5 to 18 s each on 16 vCPUs (AMD EPYC).", "HSE06 band edges of a bulk crystal in our DFT code (2 atoms): 8 s on 16 vCPUs (AMD EPYC).", "HSE06 band edges of a bulk crystal in our DFT code (22 atoms): 12 s on 60 vCPUs (AMD EPYC).", "r²SCAN+rVV10 relaxation of a slab in our DFT code, 3 runs (66 to 176 atoms): 49 to 501 s each on 16 vCPUs (AMD EPYC, Intel Xeon).", "r²SCAN+rVV10 single point of a slab in our DFT code, 3 runs (66 to 176 atoms): 24 to 204 s each on 16 vCPUs (AMD EPYC, Intel Xeon).", "HSE06 band edges of PbS, at listed points and over the zone, in our DFT code (2 atoms): 9 s on 16 vCPUs (AMD EPYC).", "HSE06 band edges of PbS over the zone, without and with spin–orbit coupling, each started from r²SCAN, in our DFT code (2 atoms): 54 s on 16 vCPUs (Intel Xeon).", "HSE06 band edges of Bi₂Sn₂O₇, at listed points and over the zone, in our DFT code (22 atoms): 24 s on 16 vCPUs (AMD EPYC).", "HSE06 band edges of Bi₂Sn₂O₇ over the zone, without and with spin–orbit coupling, each started from r²SCAN, in our DFT code (22 atoms): 488 s on 16 vCPUs (Intel Xeon)."]}